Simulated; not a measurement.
{"series": "Adsorption of the hydrides of Si, P, S and Cl on a free monolayer of h-BN", "what_changes": "the element", "about": "These values are gathered from the members' own records, and the series may have further members that aren't given here. A pair of members is compared in the methods that have both. The methods disagree on it if two put it in opposite orders, each by more than any stated margin, and it's otherwise too close to tell if one is within that margin. Signs are counted likewise. A percentage is null where the mean size is within the margin. Agreement between methods doesn't show that they're right.", "quantities": [{"quantity": "adsorption energy, in eV", "methods_and_checks": ["Plane-wave PAW DFT, with one adsorbate in a periodic slab's cell. A learned potential proposed the poses, r²SCAN+rVV10 relaxed the best, and the other functionals took its lowest structure, which they relaxed again on metals and left as it was elsewhere, so another form may be lower in them. Each value is for the lowest structure found in which the adsorbate stays whole, counted from the clean slab and the free adsorbate, and is negative for binding. A member that reacted in every start, or in effect in its lowest structure, is missing. Reactions weren't searched for and no barrier was calculated, so a member with no remark on a lower product may be only metastable too. Members can also differ in their cell, as each one's coverage shows, and unlike surfaces in their slab's thickness and in how fully they're ended."], "members": [{"member": "PH3", "note": "0.7 per nm²; no bond to the surface; its class is unchecked against measurements", "r²SCAN+rVV10": -0.19, "rev-vdW-DF2": -0.18, "RPBE-D3": -0.19, "HSE06-D3": -0.22, "ωB97M-V": -0.22}, {"member": "H2S", "note": "0.7 per nm²; no bond to the surface; its class is unchecked against measurements", "r²SCAN+rVV10": -0.17, "rev-vdW-DF2": -0.17, "RPBE-D3": -0.17, "HSE06-D3": -0.19, "ωB97M-V": -0.19}, {"member": "HCl", "note": "0.7 per nm²; hydrogen-bonded; its class is unchecked against measurements", "r²SCAN+rVV10": -0.19, "rev-vdW-DF2": -0.18, "RPBE-D3": -0.21, "HSE06-D3": -0.2, "ωB97M-V": -0.17}], "agreement": {"margin": 0.05, "all methods": {"on_each_member's_sign": {"agree": 3, "disagree": 0}, "on_each_pair's_order": {"agree": 0, "disagree": 0, "too_close_to_tell": 3}}, "rev-vdW-DF2 against r²SCAN+rVV10": {"on_each_member's_sign": {"agree": 3, "disagree": 0}, "on_each_pair's_order": {"agree": 0, "disagree": 0, "too_close_to_tell": 3}, "mean_difference": 0.00667, "mean_absolute_difference_as_percent_of_the_mean_size": 3.6, "mean_absolute_difference_in_changes_between_members_as_percent_of_their_mean_size": null}, "RPBE-D3 against r²SCAN+rVV10": {"on_each_member's_sign": {"agree": 3, "disagree": 0}, "on_each_pair's_order": {"agree": 0, "disagree": 0, "too_close_to_tell": 3}, "mean_difference": -0.00667, "mean_absolute_difference_as_percent_of_the_mean_size": 3.6, "mean_absolute_difference_in_changes_between_members_as_percent_of_their_mean_size": null}, "HSE06-D3 against r²SCAN+rVV10": {"on_each_member's_sign": {"agree": 3, "disagree": 0}, "on_each_pair's_order": {"agree": 0, "disagree": 0, "too_close_to_tell": 3}, "mean_difference": -0.02, "mean_absolute_difference_as_percent_of_the_mean_size": 10.9, "mean_absolute_difference_in_changes_between_members_as_percent_of_their_mean_size": null}, "ωB97M-V against r²SCAN+rVV10": {"on_each_member's_sign": {"agree": 3, "disagree": 0}, "on_each_pair's_order": {"agree": 0, "disagree": 0, "too_close_to_tell": 3}, "mean_difference": -0.01, "mean_absolute_difference_as_percent_of_the_mean_size": 12.7, "mean_absolute_difference_in_changes_between_members_as_percent_of_their_mean_size": null}}}]}